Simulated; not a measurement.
{"formula": "Ra2MgPoO6", "space_group": "Fm-3m", "property": "Bader charges", "method": {"name": "r²SCAN, with Bader's analysis of the density", "program": "our DFT code", "known_error": "In our tests on over 100 crystals, our DFT code's and VASP's mean charges of an element differed by 0.01 e in the median, and by about 0.3 e at most, in perchlorates, where our DFT code's match a calculation with all the electrons."}, "notes": ["A Bader charge is not an oxidation state: in a salt it's usually smaller, and in an alloy it also counts how the atoms share the space.", "Our own script averages the atoms' charges, and gives any maximum of the density on a bond between two like atoms of a non-metal or metalloid to those atoms.", "The values leave out spin–orbit coupling.", "The remaining notes are on the crystal's structure and ground state.", "Nearly all the compounds of Po and Ra from which the hull is built are copies of like elements' compounds, so a missing competing phase is likelier than usual."], "caution": "The crystal's structure or ground state is in some doubt; see the notes after the results.", "values": {"mean_charges_e": {"Ra": 1.62, "Mg": 1.78, "Po": 2.94, "O": -1.33}, "mean_basin_volumes_Å3": {"Ra": 24.6, "Mg": 5.0, "Po": 11.4, "O": 14.0}}, "structure": {"cell": {"a": 8.423}, "sites": [["Ra", "8c", 0.25, 0.25, 0.25], ["Mg", "4a", 0, 0, 0], ["Po", "4b", 0.5, 0.5, 0.5], ["O", "24e", 0.2556, 0, 0]], "relaxed_in": "r²SCAN", "starting_structure": "a guess, made by putting other elements into another crystal's structure, with its cell estimated from like compounds, by learned potentials and a fit to DFT's volumes"}, "ground_state": {"method": "r²SCAN", "program": "our DFT code", "energy_above_hull_meV_per_atom": 0, "magnetic_order": "none"}, "notes_on_the_results": {"notes": ["The remaining notes are on the crystal's structure and ground state.", "Spin–orbit coupling narrows the gap in r²SCAN little, if at all. In our tests on such compounds of Pb, Bi or Po, that gap was typically 20 to 30% narrower than HSE06's, which may itself be too wide."]}, "run_times": {"this_property": ["Our DFT code, r²SCAN single point with Bader charges (10 atoms, 7×7×7 k-mesh): 10 s on 4 vCPUs (Intel Xeon)."]}}